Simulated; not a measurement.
{"series": "Core-level shifts of the host's atoms around a guest on a site of P next to P on a site of In in zinc-blende InP", "what_changes": "the guest and the charge, and with them at times the shape or the kind of site", "about": "These values are gathered from the members' own records, and the series may have further members that aren't given here. A pair of members is compared in the methods that have both. The methods disagree on it if two put it in opposite orders, each by more than any stated margin, and it's otherwise too close to tell if one is within that margin. Signs are counted likewise. A percentage is null where the mean size is within the margin. Agreement between methods doesn't show that they're right.", "quantities": [{"quantity": "the P 2p shift of any P that is bonded to H, or else of the defect's own P, or else of the one whose bonds it changes most, or if our count of bonds finds none, of the one within 5.5 Å that has the largest initial-state shift, against its own site in the perfect crystal (or, if it's on none, the mean of the sites), in eV", "methods_and_checks": ["Each is a ΔSCF shift in VASP, with a whole core hole, on r²SCAN's structure in a cell of 216 sites, and is positive for a higher binding energy. A small v is a vacancy. This method missed its lab check: r²SCAN's shifts of hosts' atoms were a mean 56% off those measured for the same bonds at surfaces, at interfaces and in films, mostly too large at charged defects and too small at neutral ones, and its shifts of guests were 89% off. That of Si–H in silicon had the wrong sign, and no metal's line was checked. In our tests on a few gas molecules, the frozen core of this PAW file for P made P 2p shifts about 8% larger than all-electron ΔSCF's in PySCF. With one k-point, atoms that should be alike beside a deep defect in silicon can differ in their places and shifts, and the most shifted of them is the one given. This host's narrow gap probably gives it the same error."], "members": [{"member": "C_P–P_In(+1)", "note": "The P is part of the defect itself, on no site of P's own or sharing one, and has 1 C at 1.78 Å and 3 P at 2.30 Å.", "r²SCAN": 3.41, "HSE06": 3.48, "PBEsol": 3.05}, {"member": "C_P–P_In(-1)", "note": "The P is part of the defect itself, on no site of P's own or sharing one, and has 1 C at 1.73 Å.", "r²SCAN": 1.12, "HSE06": 1.24, "PBEsol": 1.0}, {"member": "N_P–P_In(0)", "note": "The P is part of the defect itself, on no site of P's own or sharing one, and has 3 P at 2.26 Å.", "r²SCAN": 1.79, "HSE06": 1.78, "PBEsol": 1.59}, {"member": "O_P–P_In(+1)", "note": "The P is part of the defect itself, on no site of P's own or sharing one, and has 3 P at 2.25 Å.", "r²SCAN": 2.08, "HSE06": 2.06, "PBEsol": 1.85}, {"member": "O_P–P_In(+3)", "note": "The P is part of the defect itself, on no site of P's own or sharing one, and has 1 O at 1.52 Å and 3 P at 2.25 Å.", "r²SCAN": 4.2, "HSE06": 4.24, "PBEsol": 3.76}, {"member": "P_In–S_P(+1)", "note": "The P is part of the defect itself, on no site of P's own or sharing one, and has 3 P at 2.25 Å.", "r²SCAN": 1.9, "HSE06": 1.89, "PBEsol": 1.7}, {"member": "P_In–Se_P(+1)", "note": "The P is part of the defect itself, on no site of P's own or sharing one, and has 3 P at 2.25 Å.", "r²SCAN": 1.85, "HSE06": 1.84, "PBEsol": 1.65}], "agreement": {"margin": 0.1, "all methods": {"on_each_member's_sign": {"agree": 7, "disagree": 0}, "on_each_pair's_order": {"agree": 19, "disagree": 0, "too_close_to_tell": 2}}, "HSE06 against r²SCAN": {"on_each_member's_sign": {"agree": 7, "disagree": 0}, "on_each_pair's_order": {"agree": 19, "disagree": 0, "too_close_to_tell": 2}, "mean_difference": 0.0257, "mean_absolute_difference_as_percent_of_the_mean_size": 1.7, "mean_absolute_difference_in_changes_between_members_as_percent_of_their_mean_size": 5.0}, "PBEsol against r²SCAN": {"on_each_member's_sign": {"agree": 7, "disagree": 0}, "on_each_pair's_order": {"agree": 19, "disagree": 0, "too_close_to_tell": 2}, "mean_difference": -0.25, "mean_absolute_difference_as_percent_of_the_mean_size": 10.7, "mean_absolute_difference_in_changes_between_members_as_percent_of_their_mean_size": 10.3}}}, {"quantity": "the In 3d shift of the defect's own In, or else of the one whose bonds it changes most, or if our count of bonds finds none, of the one within 5.5 Å that has the largest initial-state shift, against its own site in the perfect crystal (or, if it's on none, the mean of the sites), in eV", "methods_and_checks": ["Each is a ΔSCF shift in VASP, with a whole core hole, on r²SCAN's structure in a cell of 216 sites, and is positive for a higher binding energy. A small v is a vacancy. This method missed its lab check: r²SCAN's shifts of hosts' atoms were a mean 56% off those measured for the same bonds at surfaces, at interfaces and in films, mostly too large at charged defects and too small at neutral ones, and its shifts of guests were 89% off. That of Si–H in silicon had the wrong sign, and no metal's line was checked. With one k-point, atoms that should be alike beside a deep defect in silicon can differ in their places and shifts, and the most shifted of them is the one given. This host's narrow gap probably gives it the same error."], "members": [{"member": "C_P–P_In(+1)", "note": "The In is on or near a site of its own, 2.4 Å from the nearest part of the defect, and has 1 C at 2.36 Å and 3 P at 2.57 to 2.63 Å.", "r²SCAN": 0.3, "HSE06": 0.31, "PBEsol": 0.28}, {"member": "C_P–P_In(-1)", "note": "The In is on or near a site of its own, 2.3 Å from the nearest part of the defect, and has 1 C at 2.32 Å and 3 P at 2.58 to 2.59 Å.", "r²SCAN": -0.13, "HSE06": -0.12, "PBEsol": -0.12}, {"member": "N_P–P_In(0)", "note": "The In is on or near a site of its own, 2.1 Å from the nearest part of the defect, and has 1 N at 2.12 Å and 3 P at 2.58 to 2.61 Å.", "r²SCAN": -0.32, "HSE06": -0.33, "PBEsol": -0.28}, {"member": "O_P–P_In(+1)", "note": "The In is on or near a site of its own, 2.2 Å from the nearest part of the defect, and has 1 O at 2.17 Å and 3 P at 2.55 to 2.58 Å.", "r²SCAN": 0.37, "HSE06": 0.4, "PBEsol": 0.33}, {"member": "O_P–P_In(+3)", "note": "The In is on or near a site of its own, 2.9 Å from the nearest part of the defect, and has 3 P at 2.50 to 2.51 Å.", "r²SCAN": 1.17, "HSE06": 1.26, "PBEsol": 1.07}, {"member": "P_In–S_P(+1)", "note": "The In is on or near a site of its own, 2.5 Å from the nearest part of the defect, and has 1 S at 2.52 Å and 3 P at 2.53 to 2.55 Å.", "r²SCAN": 0.33, "HSE06": 0.34, "PBEsol": 0.31}, {"member": "P_In–Se_P(+1)", "note": "The In is on or near a site of its own, 2.6 Å from the nearest part of the defect, and has 3 P at 2.52 to 2.55 Å and 1 Se at 2.62 Å.", "r²SCAN": 0.3, "HSE06": 0.3, "PBEsol": 0.28}], "agreement": {"margin": 0.1, "all methods": {"on_each_member's_sign": {"agree": 7, "disagree": 0}, "on_each_pair's_order": {"agree": 15, "disagree": 0, "too_close_to_tell": 6}}, "HSE06 against r²SCAN": {"on_each_member's_sign": {"agree": 7, "disagree": 0}, "on_each_pair's_order": {"agree": 15, "disagree": 0, "too_close_to_tell": 6}, "mean_difference": 0.02, "mean_absolute_difference_as_percent_of_the_mean_size": 5.5, "mean_absolute_difference_in_changes_between_members_as_percent_of_their_mean_size": 6.5}, "PBEsol against r²SCAN": {"on_each_member's_sign": {"agree": 7, "disagree": 0}, "on_each_pair's_order": {"agree": 15, "disagree": 0, "too_close_to_tell": 6}, "mean_difference": -0.0214, "mean_absolute_difference_as_percent_of_the_mean_size": 8.6, "mean_absolute_difference_in_changes_between_members_as_percent_of_their_mean_size": 9.5}}}]}